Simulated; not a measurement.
{"formula": "Fr2GeSe3", "space_group": "C2/m", "property": "Bader charges", "method": {"name": "r²SCAN+rVV10, with Bader's analysis of the density", "program": "our DFT code", "known_error": "In our tests on over 100 crystals, our DFT code's and VASP's mean charges of an element differed by 0.01 e in the median, and by about 0.3 e at most, in perchlorates, where our DFT code's match a calculation with all the electrons."}, "notes": ["Sites are numbered by element in the order of the structure's list, and are given only where an element's atoms differ by 0.05 e or more.", "A Bader charge is not an oxidation state: in a salt it's usually smaller, and in an alloy it also counts how the atoms share the space.", "Our own script averages the atoms' charges, and gives any maximum of the density on a bond between two like atoms of a non-metal or metalloid to those atoms.", "The values leave out spin–orbit coupling.", "The remaining notes are on the crystal's structure and ground state.", "Nearly all the compounds of Fr from which the hull is built are copies of like elements' compounds, so a missing competing phase is likelier than usual.", "The gap in r²SCAN+rVV10 is typically 20 to 30% too narrow, by our tests."], "values": {"mean_charges_e": {"Fr": 0.81, "Ge": 1.03, "Se": -0.88}, "charges_of_unlike_sites_e": {"Se1": -0.79, "Se2": -0.94, "Se3": -0.92}, "mean_basin_volumes_Å3": {"Fr": 44.7, "Ge": 16.1, "Se": 41.6}}, "structure": {"cell": {"a": 14.235, "b": 7.511, "c": 10.377, "beta": 123.47}, "sites": [["Fr", "4i", 0.0836, 0, 0.3598], ["Fr", "4i", 0.2978, 0, 0.1782], ["Ge", "4i", 0.3859, 0, 0.8186], ["Se", "4g", 0, 0.2627, 0], ["Se", "4i", 0.2083, 0, 0.773], ["Se", "4i", 0.3948, 0, 0.604]], "relaxed_in": "r²SCAN+rVV10", "starting_structure": "a guess, made by putting other elements into another crystal's structure, with its cell estimated from like compounds, by learned potentials and a fit to DFT's volumes"}, "ground_state": {"method": "r²SCAN+rVV10", "program": "our DFT code", "energy_above_hull_meV_per_atom": 0, "magnetic_order": "none"}, "run_times": {"this_property": ["Our DFT code, r²SCAN+rVV10 single point with Bader charges (12 atoms, 96 k-points): 27 s on 16 vCPUs (Intel Xeon)."]}}